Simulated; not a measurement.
{"material": "Im-3m W(110) on P-3m1 SnS₂(0001)", "family": "metals on semiconductors and insulators", "design": {"substrate": "SnS2", "film": "W", "fit": 1}, "method": "One abrupt interface between two stoichiometric slabs in vacuum, at 0 K, with the film strained to the substrate. Indices are on the axes of each space group's standard setting. Each crystal was relaxed beforehand in r²SCAN+rVV10 in VASP. The learned potential PET-MAD ranked its faces and endings, and with D3 chose the arrangement, and but for magnetic metals and some other magnets set the film's thinning and inner displacements and each slab's far face, which DFT holds as they are. r²SCAN+rVV10 in our DFT code (PAW, 480 eV, dipole correction) relaxed up to 6 Å on each side of the interface, and the same atoms of each slab alone, for up to three pairs of endings. The values are those of the pair with the highest work of separation less the cost of its two cuts, which is the potential's less what the bare slabs gain in DFT. Band edges are those of the unstrained bulk crystals in HSE06, plus any spin–orbit shift from r²SCAN in VASP, lined up by the atoms' potentials in each slab's middle, and followed to the interface along any field there.", "check_against_measurements": {"summary": "The barriers were compared with published measurements on 249 pairs, whatever face was measured and with a pair's two barriers related by its measured gap, and were 0.45 eV off for electrons and 0.53 for holes (root mean square), with the largest misses on wide gaps. Their differences between two substrates under one metal beat predicting none, though for electrons only narrowly without the gaps of over 5 eV, but those between two metals on one substrate didn't: they were 0.44 eV off against 0.38, though 70% of those measured at 0.2 eV or more had the right sign. The works were compared with those of 62 pairs, mostly from liquid drops on ceramics or glass and then raised by 28% (the median by which the solid metals' calculated surface energies exceed their liquids' measured surface tensions), and were 0.76 J/m² too high on average, most of all on nitrides, SiC and diamond, and their differences were worse than predicting none (1.04 against 0.54 J/m²). The dipole is unchecked. Where two metals' barriers were calculated to differ by 0.65 eV or more, the measured difference was typically a third of that, so a ranking of metals is the calculation's, and may not hold in real contacts. The 25 electron barriers that were calculated at 0.6 eV or less, with 1.5 eV or more for holes, were 0.5 eV too low on average. About a fifth of the library was added after this comparison: most of its magnets, ordered alloys and semimetals, every crystal of over 24 atoms, and those with Pr, Nd or a noble gas. Eleven electron barriers with those metals, seven of them Cr's, were then 0.77 eV off, or 0.43 without Cr on BN, which was 2.2 eV too low. Three more were stopped unfinished.", "properties": {"electron barrier": {"bar": "missed, with an error in a change of substrate of 0.63 eV, against a bar of 0.40 and 1.31 for predicting no change", "least_change_taken_as_resolved": "0.65 eV"}, "hole barrier": {"bar": "missed, with an error in a change of substrate of 0.80 eV, against a bar of 0.40 and 1.71 for predicting no change", "least_change_taken_as_resolved": "0.8 eV"}}, "failed": {"a barrier's change between two metals on one substrate": "an error of 0.44 eV, against a bar of 0.40 and 0.38 for predicting no change", "work of separation": "an error in a change of 1.04 J/m², against a bar of 0.45 and 0.54 for predicting no change"}}, "warnings": ["Nothing tests how far the two crystals would react in time, or whether this interface could be grown. Other faces, endings or oxygen contents can give very different values."], "caution": "Some of these results are doubtful; see the notes after them.", "substrate": {"formula": "SnS2", "space_group": "P-3m1", "lattice_lengths_A": [3.664, 3.664, 5.928], "face": "(0001)", "cells_in_the_ending": 1, "outer_planes_before_relaxing": "S, Sn at 1.5 Å, S at 2.9 Å", "on_the_relaxed_bare_face": "each element's outermost atom lies at a depth of 0.0 Å for S and 1.5 Å for Sn", "hse06_gap_eV": 2.28, "r2scan_rvv10_gap_without_spin_orbit_coupling_eV": 1.69, "spin_orbit_coupling_included": true, "bare_ionisation_energy_eV": 7.31, "bare_electron_affinity_eV": 5.03}, "film": {"formula": "W", "space_group": "Im-3m", "lattice_lengths_A": [3.159, 3.159, 3.159], "face": "(110)", "cells_in_the_ending": 1, "outer_planes_before_relaxing": "W, W at 2.2 Å", "note": "The lattice lengths are the unstrained crystal's, and the bare levels the strained film's.", "bare_work_function_eV": 4.9}, "fit": "8 cells of W(110) on 5 of SnS₂(0001), with [001] along [1-100], in 58.1 Å² and 108 atoms; the film is strained by +2.5% and +0.4% in the plane and −1.0% along its normal", "values": {"electron_barrier_eV": 0.75, "hole_barrier_eV": 1.53, "work_of_separation_J_per_m2": 3.11, "shortest_distance_across_A": 2.26, "interface_dipole_eV": -0.88}, "standard_errors": {}, "definitions": {"electron_barrier_eV": "The substrate's conduction edge less the Fermi level.", "hole_barrier_eV": "The Fermi level less the substrate's valence edge.", "work_of_separation_J_per_m2": "The energy to part the interface into two relaxed slabs, with the film still strained.", "shortest_distance_across_A": "The shortest distance between an atom of the substrate and one of the film.", "interface_dipole_eV": "How far joining raises the film's levels against the substrate's, from where a common vacuum level puts them."}, "search": ["the learned potential PET-MAD, with D3's dispersion, relaxed 32 placings, and has a work of separation of 3.04 J/m² for this one", "SnS₂ ends, before relaxing and in one cell of its face, in S, Sn at 1.5 Å, S at 2.9 Å"], "other_endings": [], "bonding": "shortest distance across 2.26 Å (W–S, the film's atom first); contacts within 1.17 times their covalent radii and 0.7 Å of both atoms' shortest: W–S 22.4 per nm² at 2.26–2.47 Å", "structure": {"cell_A": [[0.0, 6.346, 0.0], [-9.16, -3.173, 0.0], [0.0, 0.0, 48.0]], "symbols": "S Sn S S Sn S S Sn S S Sn S S Sn S S Sn S S Sn S S Sn S S Sn S S Sn S S Sn S S Sn S S Sn S S Sn S S Sn S S Sn S S Sn S S Sn S S Sn S S Sn S W W W W W W W W W W W W W W W W W W W W W W W W W W W W W W W W W W W W W W W W W W W W W W W W", "substrate_atoms": 60, "positions_from_the_learned_potential_A": [[-5.49, 1.06, 6.78], [-7.33, 0.0, 8.24], [-7.33, 2.12, 9.71], [-5.5, 1.06, 12.7], [-7.33, 0.0, 14.17], [-7.33, 2.12, 15.63], [-5.5, 1.06, 18.63], [-7.33, 0.0, 20.1], [-7.33, 2.12, 21.56], [-5.48, 1.08, 24.38], [-7.31, 0.05, 25.92], [-7.4, 2.1, 28.52], [-1.83, 1.06, 6.78], [-3.66, 0.0, 8.24], [-3.66, 2.12, 9.71], [-1.83, 1.06, 12.7], [-3.66, 0.0, 14.17], [-3.66, 2.12, 15.63], [-1.83, 1.06, 18.63], [-3.66, 0.0, 20.1], [-3.66, 2.12, 21.56], [-1.83, 1.04, 24.6], [-3.76, -0.03, 25.92], [-3.18, 2.1, 28.57], [-3.66, 4.23, 6.78], [-5.49, 3.18, 8.24], [-5.5, -1.05, 9.71], [-3.66, 4.23, 12.7], [-5.5, 3.17, 14.17], [-5.5, -1.06, 15.63], [-3.66, 4.23, 18.63], [-5.5, 3.17, 20.1], [-5.5, -1.06, 21.56], [-3.69, 4.25, 24.37], [-5.41, 3.14, 25.93], [-5.98, -1.07, 28.57], [-7.33, -2.11, 6.78], [-9.16, -3.17, 8.24], [-0.0, 2.12, 9.71], [-7.33, -2.12, 12.7], [0.0, 0.0, 14.17], [0.0, 2.12, 15.63], [-7.33, -2.12, 18.63], [0.0, 0.0, 20.1], [0.0, 2.12, 21.56], [-7.34, -2.13, 24.61], [-0.0, 6.31, 26.03], [-0.0, 2.13, 27.85], [-9.16, 1.06, 6.78], [-1.83, 3.18, 8.24], [-1.83, 5.29, 9.71], [0.0, 4.23, 12.7], [-1.83, 3.17, 14.17], [-1.83, 5.29, 15.63], [0.0, 4.23, 18.63], [-1.83, 3.17, 20.1], [-1.83, 5.29, 21.56], [-0.0, 4.21, 24.46], [-1.85, 3.23, 25.91], [-1.77, 5.28, 28.52], [-2.29, 2.11, 41.22], [-2.29, 3.7, 39.1], [-2.29, 2.11, 36.89], [-2.29, 3.7, 34.67], [-2.27, 2.11, 32.49], [-2.3, 3.67, 30.26], [-0.0, 0.52, 41.22], [-0.0, 2.11, 39.1], [-0.0, 0.52, 36.89], [-0.0, 2.11, 34.68], [-9.16, -2.65, 32.43], [-0.0, 2.11, 30.1], [-4.58, 0.52, 41.22], [-4.58, 2.11, 39.1], [-4.58, 0.52, 36.89], [-4.58, 2.11, 34.69], [-4.58, 0.52, 32.48], [-4.66, 2.11, 30.38], [-2.29, 5.28, 41.22], [-2.29, 0.52, 39.1], [-2.29, 5.28, 36.89], [-2.28, 0.52, 34.67], [-2.26, 5.28, 32.5], [-2.3, 0.54, 30.26], [-0.0, 3.7, 41.22], [-0.0, 5.28, 39.1], [-0.0, 3.7, 36.89], [-0.0, 5.28, 34.67], [-9.16, 0.52, 32.43], [-0.0, 5.28, 30.24], [-6.87, -1.06, 41.22], [-6.87, 0.52, 39.1], [-6.87, -1.06, 36.89], [-6.88, 0.52, 34.67], [-6.89, -1.06, 32.48], [-6.86, 0.5, 30.26], [-4.58, 3.7, 41.22], [-4.58, -1.06, 39.1], [-4.58, 3.7, 36.89], [-4.58, -1.06, 34.69], [-4.58, 3.7, 32.49], [-4.49, -1.06, 30.38], [-6.87, 2.11, 41.22], [-6.87, 3.7, 39.1], [-6.87, 2.11, 36.89], [-6.88, 3.7, 34.67], [-6.9, 2.11, 32.49], [-6.86, 3.71, 30.26]], "relaxed_positions_A": [[-5.49, 1.06, 6.78], [-7.33, 0.0, 8.24], [-7.33, 2.12, 9.71], [-5.5, 1.06, 12.7], [-7.33, 0.0, 14.17], [-7.33, 2.12, 15.63], [-5.5, 1.06, 18.63], [-7.33, 0.0, 20.1], [-7.33, 2.12, 21.56], [-5.48, 1.12, 24.27], [-7.25, 0.12, 25.91], [-7.38, 2.09, 28.61], [-1.83, 1.06, 6.78], [-3.66, 0.0, 8.24], [-3.66, 2.12, 9.71], [-1.83, 1.06, 12.7], [-3.66, 0.0, 14.17], [-3.66, 2.12, 15.63], [-1.83, 1.06, 18.63], [-3.66, 0.0, 20.1], [-3.66, 2.12, 21.56], [-1.81, 1.08, 24.63], [-3.8, -0.03, 25.83], [-3.14, 2.07, 28.66], [-3.66, 4.23, 6.78], [-5.49, 3.18, 8.24], [-5.5, -1.05, 9.71], [-3.66, 4.23, 12.7], [-5.5, 3.17, 14.17], [-5.5, -1.06, 15.63], [-3.66, 4.23, 18.63], [-5.5, 3.17, 20.1], [-5.5, -1.06, 21.56], [-3.69, 4.29, 24.26], [-5.37, 3.14, 25.83], [-6.02, -1.09, 28.66], [-7.33, -2.11, 6.78], [-9.16, -3.17, 8.24], [-0.0, 2.12, 9.71], [-7.33, -2.12, 12.7], [0.0, 0.0, 14.17], [0.0, 2.12, 15.63], [-7.33, -2.12, 18.63], [0.0, 0.0, 20.1], [0.0, 2.12, 21.56], [-7.36, -2.09, 24.63], [-0.0, 6.37, 26.08], [-0.0, 2.13, 27.95], [-9.16, 1.06, 6.78], [-1.83, 3.18, 8.24], [-1.83, 5.29, 9.71], [0.0, 4.23, 12.7], [-1.83, 3.17, 14.17], [-1.83, 5.29, 15.63], [0.0, 4.23, 18.63], [-1.83, 3.17, 20.1], [-1.83, 5.29, 21.56], [-0.0, 4.27, 24.52], [-1.92, 3.29, 25.9], [-1.77, 5.26, 28.61], [-2.29, 2.09, 41.28], [-2.29, 3.67, 39.16], [-2.29, 2.09, 36.95], [-2.29, 3.67, 34.74], [-2.28, 2.09, 32.54], [-2.29, 3.64, 30.33], [-0.0, 0.5, 41.28], [0.0, 2.09, 39.16], [0.0, 0.5, 36.95], [0.0, 2.09, 34.74], [-9.16, -2.68, 32.51], [-0.0, 2.08, 30.2], [-4.58, 0.5, 41.28], [-4.58, 2.09, 39.16], [-4.58, 0.5, 36.95], [-4.58, 2.09, 34.75], [-4.58, 0.5, 32.54], [-4.65, 2.09, 30.43], [-2.29, 5.26, 41.28], [-2.29, 0.5, 39.16], [-2.29, 5.26, 36.95], [-2.29, 0.5, 34.74], [-2.26, 5.26, 32.56], [-2.29, 0.52, 30.35], [-0.0, 3.67, 41.28], [0.0, 5.26, 39.16], [0.0, 3.67, 36.95], [-0.0, 5.26, 34.74], [-9.16, 0.5, 32.5], [0.0, 5.26, 30.32], [-6.87, -1.09, 41.28], [-6.87, 0.5, 39.16], [-6.87, -1.09, 36.95], [-6.87, 0.5, 34.74], [-6.88, -1.08, 32.54], [-6.86, 0.47, 30.33], [-4.58, 3.67, 41.28], [-4.58, -1.09, 39.16], [-4.58, 3.67, 36.95], [-4.58, -1.08, 34.75], [-4.58, 3.67, 32.54], [-4.51, -1.09, 30.43], [-6.87, 2.09, 41.28], [-6.87, 3.67, 39.16], [-6.87, 2.09, 36.95], [-6.87, 3.67, 34.74], [-6.9, 2.09, 32.56], [-6.86, 3.7, 30.35]], "largest_force_eV_per_A": 0.032}, "notes_on_the_results": {"known_limit": "Against measurements of liquid metals on crystals with a gap, this method's works of separation did worse than predicting no change. They are those of ideal, clean faces, and can be many times the measured ones, above all on diamond, SiC and nitrides. ", "warnings": ["The joined cell has rearranged, moving an atom of S in SnS₂ by 1.3 Å, and another search could end elsewhere.", "The crystals have begun to react or mix, and the values include that. These atoms have lost at least half of their shortest bonds to their own crystal, and are bonded to the other: 4 S of SnS₂ (from Sn to W)."]}, "run_times": ["structure search with the learned potential PET-MAD and D3 (108 atoms): 224 s on 16 vCPUs (AMD EPYC).", "r²SCAN+rVV10 potentials and edges of a bulk crystal in our DFT code (3 atoms): 4 s on 16 vCPUs (AMD EPYC).", "HSE06 band edges of a bulk crystal in our DFT code (3 atoms): 7 s on 16 vCPUs (Intel Xeon).", "r²SCAN+rVV10 relaxation of a slab in our DFT code, 3 runs (48 to 108 atoms): 20 to 292 s each on 16 vCPUs (AMD EPYC, Intel Xeon).", "r²SCAN+rVV10 single point of a slab in our DFT code, 3 runs (48 to 108 atoms): 17 to 275 s each on 16 vCPUs (AMD EPYC)."]}